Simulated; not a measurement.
{"property": "how strain changes a point defect's energies", "host": "monoclinic ZrO2", "formula": "ZrO2", "defect": "Te on a site of O", "symbol": "Te_O", "method": "Plane-wave PAW DFT, in a supercell of 144 sites with one k-point away from Γ, Gaussian smearing of 0.01 eV and no symmetry, at 0 K and without vibrations, dispersion or spin–orbit coupling. Each charge starts from its own lowest site, structure and spin, which a search of many sites, rebonded shapes and random moves had found in r²SCAN and HSE06, without strain. HSE06 relaxed the atoms to 0.005 eV/Å without strain, and to 0.01 at each strain of the series. DD-r²SCAN and r²SCAN each moved the atoms again, without strain. Each method has its own lattice and elastic constants, and its cutoff's middle is 510 eV in HSE06, 570 eV in DD-r²SCAN and 570 eV in r²SCAN. DD-r²SCAN is a dielectric-dependent global hybrid on r²SCAN, whose 20.6% of exact exchange is the inverse of r²SCAN's optical permittivity. Each relaxed cell was searched for lower electronic states, with an open shell's net spin held. A strained one starts from the unstrained structure and magnetic order, so another form may come lower under strain. Dipoles come from the stress less the perfect supercell's, averaged over the defect's own symmetry. Charged formation energies have Kumagai and Oba's correction, with r²SCAN's static permittivity and its slope in the strain. Their dipoles take the band edge's own slope, in place of the program's estimated offset.", "known_error": "Against measurements, and as a share of their mean size, HSE06 missed the volumes of 12 dopants in Si, Ge, GaAs and diamond by 20% on average, the pressure shifts of 16 levels in Si, Ge, GaAs and InP by 19%, and the traceless dipoles of 6 defects in Si and diamond by 26%, with every clear sign right. Most of those levels' shifts are largely the band's own. No other host was checked, and so no oxide or nitride.", "definitions": "Strain and stress are positive in tension. The conventional cell's a lies along x and its b in the plane of x and y, and tensors are listed as xx, yy, zz, yz, xz and xy. The elastic dipole is minus the formation energy's slope in the strain, with the atoms' chemical potentials fixed. The relaxation volume is that energy's slope in the pressure, where 1 Å³ is 6.24 meV/GPa. It's the crystal's change of volume at a fixed number of sites. An atom's listed neighbours are only its nearest, and may leave out bonds that are over about a tenth longer. A charged defect's values depend on where its electrons go, and have the Fermi level tied to the valence band's top unless they name the conduction band. Where a strain splits either edge, dipoles and slopes take its mean, while the series takes the highest valence state and the lowest conduction one. Under biaxial strain the crystal is a film on the named plane with a free face, and under uniaxial stress a bar along the named direction with free sides, both by linear elasticity. The values hold only for the printed form and its copies under the host's symmetry. Any form on an unlike site or along an unlike bond wasn't strained, though it can lie close in energy and have slopes of the other sign.", "notes": ["By the search it can also take the charge +4, +6 and +8, at which it wasn't strained.", "All the methods share a supercell and k-point that needn't have the host's symmetry. Where an unpaired electron has nearly equal orbitals to choose from, that can pick one or turn the dipole."], "host_crystal": {"space_group": "P2_1/c", "a_b_c_Å": {"HSE06": [5.15, 5.197, 5.323], "DD-r²SCAN": [5.135, 5.199, 5.305], "r²SCAN": [5.153, 5.225, 5.33]}, "β_in_HSE06_degrees": 99.6, "volume_per_atom_Å3": {"HSE06": 11.71, "DD-r²SCAN": 11.65, "r²SCAN": 11.8}, "bulk_modulus_GPa": {"HSE06": 203, "DD-r²SCAN": 185, "r²SCAN": 176}, "elastic_constants_in_HSE06_GPa": {"C11": 344, "C12": 177, "C13": 107, "C15": 45, "C22": 393, "C23": 170, "C25": -6, "C33": 293, "C35": 1, "C44": 87, "C46": -10, "C55": 92, "C66": 130}, "band_gap_eV": {"HSE06": 5.3, "DD-r²SCAN": 6.02, "r²SCAN": 4.15}, "gap_under_pressure_meV_per_GPa": {"HSE06": -3.6, "DD-r²SCAN": 1.9, "r²SCAN": 0.8}, "dipole_to_add_per_unit_charge_for_the_conduction_band_in_HSE06_eV": [0.1, 3.7, -3.5, 0.0, -2.1, 0.0]}, "states": [{"charge": 2, "net_spin_μB": 0, "structure_in_HSE06": {"point_group_within_0.1_Å": "1", "in_words": "One Te lies between the sites, with 2 O at 2.15 to 2.18 Å and 4 Zr at 2.63 to 2.96 Å. A site of O, which in the perfect crystal has 3 neighbours at a mean 2.08 Å, is empty, with 3 Zr at 2.29 to 2.46 Å from its middle. The host's other largest moves are Zr by 0.48 Å.", "nearest_atoms_Å": ["Te -0.30 0.59 0.22", "O -0.10 2.05 -1.34", "O -0.21 0.06 2.33", "Zr -1.59 -1.84 -0.55", "Zr 1.19 -1.45 1.77", "Zr 1.93 1.03 -1.11", "Zr -2.01 1.37 2.17"]}, "Bader_charges_and_volumes_in_HSE06": "Te +0.23 e and 21.7 Å³; the perfect host's O -1.36 e and 12.7 Å³; the perfect host's Zr +2.73 e and 9.8 Å³", "elastic_dipole_eV": {"HSE06": [24.7, 24.2, 21.8, -2.1, -1.4, 2.6], "DD-r²SCAN": [24.6, 25.3, 20.6, -2.4, -1.3, 2.7], "r²SCAN": [24.1, 24.7, 20.5, -2.3, -1.3, 2.6]}, "relaxation_volume_Å3": {"HSE06": 18.6, "DD-r²SCAN": 19.7, "r²SCAN": 20.5}, "relaxation_volume_with_the_Fermi_level_at_the_conduction_band_Å3": {"HSE06": 17.5, "DD-r²SCAN": 20.3, "r²SCAN": 20.8}, "slopes_of_the_formation_energy": {"meV_per_%_of_biaxial_strain": {"(0 0 1)": {"HSE06": -288, "DD-r²SCAN": -295, "r²SCAN": -286}}, "meV_per_%_of_strain_under_uniaxial_stress": {"[1 0 0]": {"HSE06": -129, "DD-r²SCAN": -136, "r²SCAN": -133}}}}, {"charge": 0, "net_spin_μB": 0, "structure_in_HSE06": {"point_group_within_0.1_Å": "1", "in_words": "One Te lies between the sites, with 2 Zr at 2.59 to 2.61 Å, 9 O at 2.69 to 3.11 Å, 2 Zr at 2.81 to 2.90 Å and 2 Zr at 3.23 to 3.33 Å. A site of O, which in the perfect crystal has 3 neighbours at a mean 2.08 Å, is empty, with 1 Zr at 2.23 Å and 2 Zr at 2.47 to 2.51 Å from its middle. The host's other largest moves are O by 0.62 Å, O by 0.51 Å, Zr by 0.47 Å and Zr by 0.43 Å.", "nearest_atoms_Å": ["Te -0.14 -0.26 0.41", "Zr -0.62 -0.50 -2.36", "Zr -1.31 2.07 0.44", "Zr 2.29 -0.99 -0.11", "O -2.19 0.76 -1.34", "O 1.20 -1.50 -2.00", "O 0.97 -2.71 0.51", "Zr -1.51 -0.39 2.96", "O -0.58 1.43 2.62", "O -2.26 -1.92 1.57", "O -1.79 -2.08 -1.16", "O -2.78 0.72 1.35", "O 2.64 0.57 1.31", "O 0.22 -1.52 3.23", "Zr -3.28 -0.84 -0.10", "Zr -0.99 -3.48 0.30"]}, "Bader_charges_and_volumes_in_HSE06": "Te -0.80 e and 25.6 Å³", "elastic_dipole_eV": {"HSE06": [22.7, 33.0, 7.7, 4.2, 3.0, -10.9], "DD-r²SCAN": [22.6, 32.9, 7.1, 4.1, 3.5, -11.2], "r²SCAN": [21.7, 31.8, 7.3, 3.6, 3.2, -10.7]}, "relaxation_volume_Å3": {"HSE06": 12.9, "DD-r²SCAN": 11.2, "r²SCAN": 11.8}, "slopes_of_the_formation_energy": {"meV_per_%_of_biaxial_strain": {"(0 0 1)": {"HSE06": -472, "DD-r²SCAN": -471, "r²SCAN": -450}}, "meV_per_%_of_strain_under_uniaxial_stress": {"[1 0 0]": {"HSE06": -69, "DD-r²SCAN": -60, "r²SCAN": -60}}}}, {"charge": -1, "net_spin_μB": 1, "structure_in_HSE06": {"point_group_within_0.04_Å": "1", "in_words": "One Te lies between the sites, with 2 Zr at 2.60 Å, 9 O at 2.69 to 3.12 Å, 2 Zr at 2.82 to 2.92 Å and 2 Zr at 3.27 to 3.38 Å. A site of O, which in the perfect crystal has 3 neighbours at a mean 2.08 Å, is empty, with 1 Zr at 2.21 Å and 2 Zr at 2.47 to 2.56 Å from its middle. The host's other largest moves are O by 0.62 Å, Zr by 0.52 Å, O by 0.49 Å and Zr by 0.43 Å. The largest moments, in μB, are 0.41 on Zr.", "nearest_atoms_Å": ["Te 0.11 0.24 -0.41", "Zr 0.63 0.51 2.35", "Zr 1.34 -2.05 -0.43", "O 2.21 -0.74 1.34", "Zr -2.28 1.10 0.14", "O -1.18 1.55 2.00", "O -0.89 2.74 -0.53", "O 0.61 -1.42 -2.63", "Zr 1.53 0.40 -2.95", "O 2.28 1.93 -1.57", "O 1.81 2.09 1.14", "O 2.81 -0.71 -1.35", "O -2.63 -0.55 -1.33", "O -0.19 1.53 -3.23", "Zr 3.29 0.85 0.10", "Zr 1.02 3.50 -0.32"]}, "Bader_charges_and_volumes_in_HSE06": "Te -0.82 e and 25.9 Å³", "elastic_dipole_eV": {"HSE06": [25.6, 32.4, 8.6, 4.1, 0.9, -9.2], "DD-r²SCAN": [26.3, 32.2, 9.9, 4.0, 1.1, -9.3], "r²SCAN": [25.0, 31.3, 8.9, 3.7, 1.3, -9.4]}, "relaxation_volume_Å3": {"HSE06": 14.5, "DD-r²SCAN": 14.5, "r²SCAN": 14.5}, "relaxation_volume_with_the_Fermi_level_at_the_conduction_band_Å3": {"HSE06": 15.0, "DD-r²SCAN": 14.2, "r²SCAN": 14.4}, "slopes_of_the_formation_energy": {"meV_per_%_of_biaxial_strain": {"(0 0 1)": {"HSE06": -495, "DD-r²SCAN": -480, "r²SCAN": -469}}, "meV_per_%_of_strain_under_uniaxial_stress": {"[1 0 0]": {"HSE06": -111, "DD-r²SCAN": -112, "r²SCAN": -105}}}}], "levels": [{"transition": "(+2/0)", "above_the_valence_band_eV": {"HSE06": 3.01, "DD-r²SCAN": 3.27, "r²SCAN": 2.19}, "growth_of_its_distance_from_the_valence_band_meV_per_GPa": {"HSE06": -18, "DD-r²SCAN": -26, "r²SCAN": -27}, "growth_of_its_distance_from_the_conduction_band_meV_per_GPa": {"HSE06": 14, "DD-r²SCAN": 28, "r²SCAN": 28}}, {"transition": "(0/-1)", "above_the_valence_band_eV": {"HSE06": 4.91, "DD-r²SCAN": 5.36, "r²SCAN": 4.08}, "growth_of_its_distance_from_the_valence_band_meV_per_GPa": {"HSE06": 9, "DD-r²SCAN": 21, "r²SCAN": 16}, "growth_of_its_distance_from_the_conduction_band_meV_per_GPa": {"HSE06": -13, "DD-r²SCAN": -19, "r²SCAN": -16}}], "agreement_of_the_methods": "Each of the defect's volumes and slopes has 3 methods. Of the 15 that aren't close to zero, they agree on every sign, and their range is a median 9% of the largest size. They agree on the order of the charges' volumes.", "series_in_HSE06": {"hydrostatic_pressure": {"volume_change_%": [-1.5, 0.0, 1.5], "pressure_GPa": [2.91, 0.0, -3.05], "band_gap_eV": [5.294, 5.296, 5.311], "charge_+2": {"change_in_formation_energy_meV": [347, 0, -363], "the_same_at_the_conduction_band_meV": [343, 0, -333], "mean_distance_from_Te_to_its_2_nearest_O_Å": [2.156, 2.168, 2.179]}, "charge_0": {"change_in_formation_energy_meV": [233, 0, -264], "mean_distance_from_Te_to_its_4_nearest_Zr_Å": [2.716, 2.729, 2.744]}, "charge_-1": {"change_in_formation_energy_meV": [270, 0, -285], "mean_distance_from_Te_to_its_3_nearest_Zr_Å": [2.667, 2.673, 2.681]}, "(+2/0)_above_the_valence_band_eV": [2.949, 3.006, 3.056], "(0/-1)_above_the_valence_band_eV": [4.947, 4.91, 4.888]}, "biaxial_strain_on_(0 0 1)": {"strain_%": [-2.0, -1.0, 0.0, 1.0, 2.0], "stress_GPa": [-8.19, -4.09, 0.0, 3.97, 7.74], "volume_change_per_unit_strain": 1.05, "band_gap_eV": [5.553, 5.396, 5.296, 5.226, 5.17], "rise_of_the_valence_top_beyond_its_mean_slope_meV": [-42, -12, 0, -10, -36], "charge_+2": {"change_in_formation_energy_meV": [521, 269, 0, -298, -616], "the_same_at_the_conduction_band_meV": [1035, 469, 0, -438, -868], "mean_distance_from_Te_to_its_2_nearest_O_Å": [2.19, 2.178, 2.168, 2.161, 2.155]}, "charge_0": {"change_in_formation_energy_meV": [997, 481, 0, -464, -920], "mean_distance_from_Te_to_its_4_nearest_Zr_Å": [2.731, 2.729, 2.729, 2.732, 2.737]}, "charge_-1": {"change_in_formation_energy_meV": [1079, 514, 0, -482, -944], "mean_distance_from_Te_to_its_3_nearest_Zr_Å": [2.67, 2.67, 2.673, 2.678, 2.686]}, "(+2/0)_above_the_valence_band_eV": [3.244, 3.112, 3.006, 2.923, 2.854], "(0/-1)_above_the_valence_band_eV": [4.992, 4.943, 4.91, 4.893, 4.886]}, "uniaxial_stress_along_[1 0 0]": {"strain_%": [-1.0, 0.0, 1.0], "stress_GPa": [-2.3, 0.0, 2.43], "volume_change_per_unit_strain": 0.47, "band_gap_eV": [5.296, 5.296, 5.285], "charge_+2": {"change_in_formation_energy_meV": [126, 0, -134], "the_same_at_the_conduction_band_meV": [126, 0, -157], "mean_distance_from_Te_to_its_2_nearest_O_Å": [2.167, 2.168, 2.169]}, "charge_0": {"change_in_formation_energy_meV": [60, 0, -80], "mean_distance_from_Te_to_its_4_nearest_Zr_Å": [2.725, 2.729, 2.734]}, "charge_-1": {"change_in_formation_energy_meV": [101, 0, -121], "mean_distance_from_Te_to_its_3_nearest_Zr_Å": [2.671, 2.673, 2.677]}, "(+2/0)_above_the_valence_band_eV": [2.973, 3.006, 3.033], "(0/-1)_above_the_valence_band_eV": [4.951, 4.91, 4.87]}}, "run_times": ["HSE06 relaxation and search for lower states of the perfect supercell, in the DFT code (144 atoms): 37 s on one H200.", "HSE06 relaxation and search for lower states, in the DFT code, 3 runs (144 atoms): 36 to 50 s each on one H100.", "HSE06 relaxations and searches for lower states under strain of the perfect supercell, in the DFT code, 2 runs (144 atoms): 54 to 107 s each on one H100.", "HSE06 relaxations and searches for lower states under strain of the perfect supercell, in the DFT code (144 atoms): 51 s on one H200.", "HSE06 relaxations and searches for lower states under strain, in the DFT code, 3 runs (144 atoms): 235 to 259 s each on one H100.", "DD-r²SCAN relaxation and search for lower states of the perfect supercell, in the DFT code (144 atoms): 49 s on one H200.", "DD-r²SCAN relaxation and search for lower states, in the DFT code, 3 runs (144 atoms): 50 to 58 s each on one H100.", "r²SCAN relaxation and search for lower states of the perfect supercell, in the DFT code (144 atoms): 147 s on 8 vCPUs (AMD EPYC).", "r²SCAN relaxation and search for lower states, in the DFT code, 3 runs (144 atoms): 589 to 755 s each on 8 vCPUs (Intel Xeon)."]}